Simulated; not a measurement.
{"subject": "Diffusion of Zr along the Σ5 (210)[001] symmetric tilt boundary of Cu (fcc)", "series": ["Solutes and the host's own atoms diffusing along the Σ5 (210)[001] symmetric tilt boundary of Cu (fcc), in which the moving element changes", "Diffusion of Zr along grain boundaries of Cu (fcc), in which the boundary changes", "Diffusion of Zr along the Σ5 (210)[001] symmetric tilt boundary of metals, in which the host changes"], "method": "Plane-wave PAW r²SCAN, at a cutoff of 450 eV, with no spin–orbit coupling, zero-point energy, tunnelling or entropy. The periodic cell has 180 sites and one defect, 8.8 Å from its images. Its size is fixed, as are the atoms at its second boundary, 12.3 Å away. The perfect crystal's cell has 108 sites, and meshes that are about as dense. A learned potential proposed the defect's forms and the hops between them, some of several atoms at once, within about 4.5 Å of the boundary. An optimiser of ours then relaxed on r²SCAN's forces the forms that might be lowest, and the forms and saddles of the lowest routes, aiming at 0.03 eV/Å, on 4 k-points and with a Gaussian smearing of 0.25 eV. Those runs had no spin. It passed by those of the host's hops that the potential, corrected by the case's DFT results, put about 0.3 eV or more under their route's top. Hops in which atoms pass from site to site in a ring round the cell were left out. Each relaxed hop was traced from end to end, in steps that move no atom by more than about 1 Å, so a short one may have no points but its ends and its top. No frequencies were calculated. Each energy is a single point on 27 k-points, with a search for lower electronic states, extrapolated from a smearing of 0.15 eV. There the program solves a few k-points and interpolates to the rest, and the search's trials take a coarser mesh. The other methods are such single points on r²SCAN's deciding structures, on 27 k-points, scaled to their own volume of Cu: PBEsol (360 eV, lengths × 0.9964) and RPBE (360 eV, lengths × 1.0269). Lengths, charges and moments are r²SCAN's. A route is a chain of hops that carries Zr on without end, at least partly along the named direction, and its migration barrier is its highest point over that defect's lowest form. A guest and its vacancy or extra atom travel together, within about half the cell's width, so routes on which they part are left out. Each activation energy counts from the lowest state in its own cell, so where the boundary binds the mover it can have a higher one than the crystal and still carry more. An activation energy adds the cost of forming that defect from the lowest state of Zr in the same cell, with the host's atoms taken from or given to the perfect crystal.", "known_errors": "In random cases without a gap, a second search, twice as hard and on another potential, changed the easiest direction's value by 0.03 eV on average (2% of the mean value), and by over 0.1 eV in 4 of 32, and the other direction's by 0.02 eV on average (1% of the mean value), and by over 0.1 eV in 3 of 32. In tests, mostly of metals' grain boundaries, a new search in a cell of about twice the area changed the easiest direction's value by 0.15 eV on average (8% of the mean value), and by over 0.1 eV in 7 of 12, and the other direction's by 0.13 eV on average (6% of the mean value), and by over 0.1 eV in 3 of 11. One ordered boundary or interface at 0 K isn't a real one, which is more disordered and has many routes.", "lab_check": "This sort missed its lab check, of activation energies in metals. Differences between guests in one metal were off by 0.41 eV, or 148% of their measured size. Differences between metals' self-diffusion were off by 0.50 eV, or 54% of their measured size. Most guests' measurements are of the triple product, which includes segregation, and were compared with the route's top over the guest in the perfect crystal. The median of three of our higher-energy boundaries stood for a polycrystal. Each was taken in its easiest direction, though a real polycrystal needs the harder ones too.", "clean_boundary": {"method": "r²SCAN", "crystal": "fcc", "sigma": 5, "disorientation_deg": 36.87, "energy_J_m2": 0.999, "excess_volume_A": 0.35, "work_of_separation_J_m2": 2.86, "roomiest_hole_radius_A": 2.02, "roomiest_hole_radius_in_the_bulk_A": 1.79, "repeat_in_coincidence_cells": 1, "found_by": "A search of 1,082 trials on interatomic potentials, ranked by the learned PET-MAD, varied the grains' slide, the boundary's number of atoms and its repeat, at the crystal's composition. r²SCAN relaxed the lowest candidates, and this is the lowest of those that ended soundly, or the simplest that ties with it."}, "doubts": ["Some of these results are doubtful; see the notes after them."], "in_the_perfect_crystal": [{"defect": "Zr on a site", "searched": {"PET-MAD": {"starts": 5, "forms": 1}, "r²SCAN": {"forms": 1}}, "forms": [{"form": "A", "Zr": {"neighbours_A": {"Cu": [2.63, 2.63, 2.63, 2.63, 2.63, 2.63, 2.63, 2.63, 2.63, 2.63, 2.64, 2.64]}, "next_atom_beyond_those_A": 3.56, "Voronoi_volume_A3": 12.9, "from_the_nearest_Cu_site_A": 0.0, "Bader_charge_e": 1.51}, "over_the_lowest_form_eV": {"r²SCAN": 0.0}}], "lowest_form_over_the_lowest_state_of_Zr_here_eV": {"r²SCAN": 0.0, "PBEsol": 0.0, "RPBE": 0.0}}, {"defect": "Zr in place of Cu, with one Cu vacancy", "searched": {"PET-MAD": {"starts": 20, "forms": 6, "paths": 9}, "r²SCAN": {"forms": 2, "paths": 2}}, "forms": [{"form": "A", "Zr": {"neighbours_A": {"Cu": [2.57, 2.57, 2.57, 2.57, 2.64, 2.64, 2.74, 2.74, 2.74, 2.74, 2.83]}, "next_atom_beyond_those_A": 3.25, "Voronoi_volume_A3": 14.6, "from_the_nearest_Cu_site_A": 0.35, "Bader_charge_e": 1.55}, "emptiest_Cu_site_before_it_was_emptied": {"neighbours_A": {"Cu": [2.53, 2.53, 2.53, 2.53, 2.53, 2.53, 2.53, 2.53, 2.53, 2.53, 2.53, 2.53]}, "next_atom_beyond_those_A": 3.58, "Voronoi_volume_A3": 11.4}, "nearest_atom_to_that_site_now_A": 2.18, "Zr_to_that_A": 2.18, "over_the_lowest_form_eV": {"r²SCAN": 0.0}}, {"form": "B", "Zr": {"neighbours_A": {"Cu": [2.62, 2.63, 2.63, 2.63, 2.63, 2.63, 2.63, 2.64, 2.64, 2.64, 2.65, 2.65]}, "next_atom_beyond_those_A": 3.54, "Voronoi_volume_A3": 12.9, "from_the_nearest_Cu_site_A": 0.03, "Bader_charge_e": 1.51}, "emptiest_Cu_site_before_it_was_emptied": {"neighbours_A": {"Cu": [2.53, 2.53, 2.53, 2.53, 2.53, 2.53, 2.53, 2.53, 2.53, 2.53, 2.53, 2.53]}, "next_atom_beyond_those_A": 3.58, "Voronoi_volume_A3": 11.4}, "nearest_atom_to_that_site_now_A": 2.42, "Zr_to_that_A": 4.36, "over_the_lowest_form_eV": {"r²SCAN": 0.24}}], "lowest_form_over_the_lowest_state_of_Zr_here_eV": {"r²SCAN": 0.86, "PBEsol": 0.96, "RPBE": 0.81}, "main_hops": [{"hop": 1, "between_forms": ["A", "A"], "atoms_that_move_A": [["Zr", 1.84]], "Zr_at_the_top": {"neighbours_A": {"Cu": [2.49, 2.49, 2.5, 2.5, 2.8, 2.81, 2.81, 2.81]}, "next_atom_beyond_those_A": 3.27, "Voronoi_volume_A3": 15.7, "Bader_charge_e": 1.59}, "top_over_its_two_ends_eV": {"r²SCAN": [0.28, 0.28]}, "top_over_the_lowest_form_eV": {"r²SCAN": 0.28}}, {"hop": 2, "between_forms": ["A", "B"], "atoms_that_move_A": [["Cu", 2.4]], "Cu_at_the_top": {"neighbours_A": {"Cu": [2.33, 2.34, 2.35, 2.35]}, "next_atom_beyond_those_A": 2.7, "Voronoi_volume_A3": 14.4, "Bader_charge_e": -0.0}, "top_over_its_two_ends_eV": {"r²SCAN": [0.7, 0.45]}, "top_over_the_lowest_form_eV": {"r²SCAN": 0.7}}], "lowest_route_in_any_direction": {"hops_in_a_repeat": 7, "repeat_A": 2.53, "highest_hop": 2, "migration_barrier_eV": {"r²SCAN": 0.7, "PBEsol": 0.71, "RPBE": 0.58}}}, {"defect": "Zr as an interstitial, or on a site beside an interstitial Cu atom", "not_calculated": "The learned potential put this defect's forms, and any routes that it found, over 1 eV above another's."}], "at_the_boundary": [{"defect": "Zr on a site", "searched": {"PET-MAD": {"starts": 22, "forms": 6}, "r²SCAN": {"forms": 2}}, "forms": [{"form": "A", "Zr": {"height_A": 1.2, "neighbours_A": {"Cu": [2.6, 2.6, 2.67, 2.69, 2.7, 2.75, 2.81, 2.83, 2.9, 2.91, 2.95, 3.04, 3.04, 3.05, 3.06]}, "next_atom_beyond_those_A": 3.51, "Voronoi_volume_A3": 14.9, "from_the_nearest_Cu_site_A": 0.55, "Bader_charge_e": 1.63}, "over_the_lowest_form_eV": {"r²SCAN": 0.0}}], "lowest_form_over_the_lowest_state_of_Zr_here_eV": {"r²SCAN": 0.4, "PBEsol": 0.42, "RPBE": 0.26}}, {"defect": "Zr in place of Cu, with one Cu vacancy", "searched": {"PET-MAD": {"starts": 219, "forms": 147, "paths": 182}, "r²SCAN": {"forms": 26, "paths": 16, "further_tops_looked_at": 5}}, "forms": [{"form": "A", "Zr": {"height_A": 0.0, "neighbours_A": {"Cu": [2.69, 2.71, 2.73, 2.83, 2.84, 2.84, 2.85, 2.86, 2.86, 3.05, 3.06, 3.06, 3.07, 3.3, 3.31]}, "next_atom_beyond_those_A": 3.73, "Voronoi_volume_A3": 16.4, "from_the_nearest_Cu_site_A": 1.13, "Bader_charge_e": 1.62}, "emptiest_Cu_site_before_it_was_emptied": {"height_A": 1.13, "neighbours_A": {"Cu": [2.27, 2.4, 2.44, 2.44, 2.45, 2.45, 2.47, 2.62, 2.62, 2.7]}, "next_atom_beyond_those_A": 3.44, "Voronoi_volume_A3": 11.8}, "nearest_atom_to_that_site_now_A": 1.14, "Zr_to_that_A": 1.14, "over_the_lowest_form_eV": {"r²SCAN": 0.0}}, {"form": "B", "Zr": {"height_A": 1.22, "neighbours_A": {"Cu": [2.65, 2.66, 2.69, 2.71, 2.73, 2.8, 2.82, 2.85, 2.89, 2.94, 2.99, 3.0, 3.11, 3.13]}, "next_atom_beyond_those_A": 3.34, "Voronoi_volume_A3": 15.7, "from_the_nearest_Cu_site_A": 0.5, "Bader_charge_e": 1.65}, "emptiest_Cu_site_before_it_was_emptied": {"height_A": 1.13, "neighbours_A": {"Cu": [2.27, 2.4, 2.44, 2.44, 2.45, 2.45, 2.47, 2.62, 2.62, 2.7]}, "next_atom_beyond_those_A": 3.44, "Voronoi_volume_A3": 11.8}, "nearest_atom_to_that_site_now_A": 1.53, "Zr_to_that_A": 2.62, "host_atoms_well_off_their_sites": 1, "over_the_lowest_form_eV": {"r²SCAN": 0.55}}, {"form": "C", "Zr": {"height_A": 1.01, "neighbours_A": {"Cu": [2.56, 2.65, 2.69, 2.7, 2.77, 2.83, 2.86, 2.89, 2.91, 2.97, 3.15, 3.23, 3.23, 3.23, 3.27, 3.31]}, "next_atom_beyond_those_A": 3.92, "Voronoi_volume_A3": 16.7, "from_the_nearest_Cu_site_A": 0.73, "Bader_charge_e": 1.65}, "emptiest_Cu_site_before_it_was_emptied": {"height_A": 0.0, "neighbours_A": {"Cu": [2.6, 2.6, 2.6, 2.6, 2.62, 2.62, 2.62, 2.62, 2.65, 2.65, 2.7, 2.7]}, "next_atom_beyond_those_A": 3.55, "Voronoi_volume_A3": 13.3}, "nearest_atom_to_that_site_now_A": 2.07, "Zr_to_that_A": 2.07, "over_the_lowest_form_eV": {"r²SCAN": 1.42}}, {"form": "D", "Zr": {"height_A": 0.09, "neighbours_A": {"Cu": [2.65, 2.71, 2.71, 2.72, 2.73, 2.73, 2.75, 2.78, 2.78, 2.8, 2.8]}, "next_atom_beyond_those_A": 3.44, "Voronoi_volume_A3": 16.3, "from_the_nearest_Cu_site_A": 0.16, "Bader_charge_e": 1.61}, "emptiest_Cu_site_before_it_was_emptied": {"height_A": 1.67, "neighbours_A": {"Cu": [2.45, 2.45, 2.47, 2.53, 2.53, 2.59, 2.6, 2.6, 2.6, 2.61, 2.61]}, "next_atom_beyond_those_A": 3.34, "Voronoi_volume_A3": 12.5}, "nearest_atom_to_that_site_now_A": 2.23, "Zr_to_that_A": 2.44, "over_the_lowest_form_eV": {"r²SCAN": 1.48}}, {"form": "E", "Zr": {"height_A": 0.79, "neighbours_A": {"Cu": [2.41, 2.59, 2.61, 2.66, 2.67, 2.69, 2.69, 2.73, 2.78, 2.81, 3.02, 3.06]}, "next_atom_beyond_those_A": 3.46, "Voronoi_volume_A3": 14.2, "from_the_nearest_Cu_site_A": 0.45, "Bader_charge_e": 1.53}, "emptiest_Cu_site_before_it_was_emptied": {"height_A": 1.13, "neighbours_A": {"Cu": [2.27, 2.4, 2.44, 2.44, 2.45, 2.45, 2.47, 2.62, 2.62, 2.7]}, "next_atom_beyond_those_A": 3.44, "Voronoi_volume_A3": 11.8}, "nearest_atom_to_that_site_now_A": 1.75, "Zr_to_that_A": 4.12, "over_the_lowest_form_eV": {"r²SCAN": 1.69}}], "lowest_form_over_the_lowest_state_of_Zr_here_eV": {"r²SCAN": 0.0, "PBEsol": 0.0, "RPBE": 0.0}, "main_hops": [{"hop": 1, "between_forms": ["one that isn't listed", "one that isn't listed"], "atoms_that_move_A": [["Zr", 1.82]], "Zr_at_the_top": {"height_A": 0.49, "neighbours_A": {"Cu": [2.56, 2.6, 2.65, 2.66, 2.75, 2.78, 2.85, 2.86, 3.04, 3.18]}, "next_atom_beyond_those_A": 3.26, "Voronoi_volume_A3": 16.9, "Bader_charge_e": 1.62}, "top_over_the_lowest_form_eV": {"r²SCAN": 1.62}}, {"hop": 2, "between_forms": ["C", "D"], "atoms_that_move_A": [["Zr", 1.91]], "Zr_at_the_top": {"height_A": 0.48, "neighbours_A": {"Cu": [2.55, 2.58, 2.65, 2.67, 2.73, 2.78, 2.85, 2.89, 3.07, 3.18]}, "next_atom_beyond_those_A": 3.29, "Voronoi_volume_A3": 17.0, "Bader_charge_e": 1.61}, "top_over_its_two_ends_eV": {"r²SCAN": [0.25, 0.19]}, "top_over_the_lowest_form_eV": {"r²SCAN": 1.67}}, {"hop": 3, "between_forms": ["one that isn't listed", "E"], "atoms_that_move_A": [["Cu", 2.83], ["Zr", 1.96], ["Cu", 1.63], ["Cu", 0.96], ["Cu", 0.82]], "Zr_at_the_top": {"height_A": 0.91, "neighbours_A": {"Cu": [2.41, 2.57, 2.61, 2.65, 2.67, 2.68, 2.74, 2.78, 2.88, 2.9, 3.07]}, "next_atom_beyond_those_A": 3.17, "Voronoi_volume_A3": 14.6, "Bader_charge_e": 1.53}, "top_over_the_lowest_form_eV": {"r²SCAN": 1.87}}, {"hop": 4, "between_forms": ["A", "B"], "atoms_that_move_A": [["Zr", 2.88], ["Cu", 2.71], ["Cu", 2.71], ["Cu", 2.69], ["Cu", 2.18], ["Cu", 0.94]], "Zr_at_the_top": {"height_A": 1.07, "neighbours_A": {"Cu": [2.47, 2.5, 2.59, 2.61, 2.68, 2.72, 2.74, 2.83, 3.02, 3.02]}, "next_atom_beyond_those_A": 3.17, "Voronoi_volume_A3": 15.1, "Bader_charge_e": 1.54}, "top_over_its_two_ends_eV": {"r²SCAN": [1.92, 1.37]}, "top_over_the_lowest_form_eV": {"r²SCAN": 1.92}}, {"hop": 5, "between_forms": ["E", "A"], "atoms_that_move_A": [["Cu", 2.65], ["Cu", 2.18], ["Zr", 0.85]], "Zr_at_the_top": {"height_A": 0.74, "neighbours_A": {"Cu": [2.4, 2.6, 2.61, 2.64, 2.69, 2.72, 2.73, 2.77, 2.78, 2.78]}, "next_atom_beyond_those_A": 3.22, "Voronoi_volume_A3": 14.5, "Bader_charge_e": 1.53}, "top_over_its_two_ends_eV": {"r²SCAN": [0.24, 1.93]}, "top_over_the_lowest_form_eV": {"r²SCAN": 1.93}}], "lowest_route_along_[001]": {"hops_in_a_repeat": 14, "repeat_A": {"[001]": 3.58, "[1-20]": 0.0}, "highest_hop": 2, "migration_barrier_eV": {"r²SCAN": 1.67, "PBEsol": 1.77, "RPBE": 1.43}}, "lowest_route_along_[1-20]": {"hops_in_a_repeat": 5, "repeat_A": {"[001]": 1.79, "[1-20]": 4.0}, "highest_hop": 5, "migration_barrier_eV": {"r²SCAN": 1.93, "PBEsol": 1.98, "RPBE": 1.59}}}, {"defect": "Zr as an interstitial, or on a site beside an interstitial Cu atom", "searched": {"PET-MAD": {"starts": 146, "forms": 60, "paths": 313}, "r²SCAN": {"forms": 13, "paths": 10, "further_tops_looked_at": 2}}, "forms": [{"form": "A", "Zr": {"height_A": 0.0, "neighbours_A": {"Cu": [2.69, 2.7, 2.71, 2.71, 2.73, 2.77, 2.77, 2.78, 2.78, 2.81, 2.82, 2.84, 2.84]}, "next_atom_beyond_those_A": 3.43, "Voronoi_volume_A3": 15.0, "from_the_nearest_Cu_site_A": 0.03, "Bader_charge_e": 1.64}, "Cu_atom_farthest_off_a_site": {"height_A": 0.0, "neighbours_A": {"Cu": [2.31, 2.31, 2.33, 2.33, 2.33, 2.37, 2.37, 2.58, 2.81, 2.82], "Zr": [2.73]}, "next_atom_beyond_those_A": 3.74, "Voronoi_volume_A3": 10.6, "from_the_nearest_Cu_site_A": 1.94}, "Zr_to_that_A": 2.73, "host_atoms_well_off_their_sites": 1, "over_the_lowest_form_eV": {"r²SCAN": 0.0}}, {"form": "B", "Zr": {"height_A": 1.2, "neighbours_A": {"Cu": [2.61, 2.69, 2.7, 2.73, 2.74, 2.76, 2.79, 2.84, 2.87, 2.92, 2.94, 2.95, 2.98, 3.07, 3.1, 3.2]}, "next_atom_beyond_those_A": 3.52, "Voronoi_volume_A3": 15.0, "from_the_nearest_Cu_site_A": 0.63, "Bader_charge_e": 1.65}, "Cu_atom_farthest_off_a_site": {"height_A": 0.12, "neighbours_A": {"Cu": [2.26, 2.27, 2.36, 2.36, 2.38, 2.4, 2.48, 2.51, 2.52, 2.53]}, "next_atom_beyond_those_A": 3.12, "Voronoi_volume_A3": 10.6, "from_the_nearest_Cu_site_A": 1.69}, "Zr_to_that_A": 4.72, "host_atoms_well_off_their_sites": 3, "over_the_lowest_form_eV": {"r²SCAN": 0.03}}, {"form": "C", "Zr": {"height_A": 0.0, "neighbours_A": {"Cu": [2.69, 2.69, 2.72, 2.72, 2.72, 2.76, 2.76, 2.77, 2.78, 2.81, 2.81, 2.85, 2.85]}, "next_atom_beyond_those_A": 3.46, "Voronoi_volume_A3": 15.0, "from_the_nearest_Cu_site_A": 0.05, "Bader_charge_e": 1.64}, "Cu_atom_farthest_off_a_site": {"height_A": 0.0, "neighbours_A": {"Cu": [2.31, 2.31, 2.33, 2.33, 2.34, 2.36, 2.36, 2.59, 2.83, 2.84], "Zr": [2.72]}, "next_atom_beyond_those_A": 3.72, "Voronoi_volume_A3": 10.7, "from_the_nearest_Cu_site_A": 1.96}, "Zr_to_that_A": 2.72, "host_atoms_well_off_their_sites": 1, "over_the_lowest_form_eV": {"r²SCAN": 0.05}}, {"form": "D", "Zr": {"height_A": 1.1, "neighbours_A": {"Cu": [2.64, 2.64, 2.69, 2.73, 2.75, 2.76, 2.82, 2.93, 2.95, 3.05, 3.05, 3.11, 3.12, 3.2, 3.24]}, "next_atom_beyond_those_A": 3.4, "Voronoi_volume_A3": 15.8, "from_the_nearest_Cu_site_A": 0.81, "Bader_charge_e": 1.64}, "Cu_atom_farthest_off_a_site": {"height_A": 0.07, "neighbours_A": {"Cu": [2.28, 2.3, 2.34, 2.34, 2.35, 2.36, 2.42, 2.43, 2.62, 2.66, 2.9]}, "next_atom_beyond_those_A": 3.6, "Voronoi_volume_A3": 10.3, "from_the_nearest_Cu_site_A": 1.87}, "Zr_to_that_A": 4.02, "host_atoms_well_off_their_sites": 3, "over_the_lowest_form_eV": {"r²SCAN": 0.59}}, {"form": "E", "Zr": {"height_A": 0.12, "neighbours_A": {"Cu": [2.6, 2.61, 2.61, 2.7, 2.71, 2.78, 2.79, 2.81, 2.83, 2.93, 2.93, 2.94, 3.23]}, "next_atom_beyond_those_A": 3.32, "Voronoi_volume_A3": 15.5, "from_the_nearest_Cu_site_A": 0.53, "Bader_charge_e": 1.62}, "Cu_atom_farthest_off_a_site": {"height_A": 0.05, "neighbours_A": {"Cu": [2.25, 2.26, 2.36, 2.37, 2.38, 2.4, 2.47, 2.5, 2.82], "Zr": [2.61]}, "next_atom_beyond_those_A": 3.16, "Voronoi_volume_A3": 10.8, "from_the_nearest_Cu_site_A": 1.91}, "Zr_to_that_A": 2.61, "host_atoms_well_off_their_sites": 2, "over_the_lowest_form_eV": {"r²SCAN": 1.06}}, {"form": "F", "Zr": {"height_A": 0.89, "neighbours_A": {"Cu": [2.46, 2.54, 2.57, 2.61, 2.68, 2.69, 2.72, 2.75, 2.81, 2.92, 2.92, 3.1]}, "next_atom_beyond_those_A": 3.24, "Voronoi_volume_A3": 14.3, "from_the_nearest_Cu_site_A": 0.48, "Bader_charge_e": 1.54}, "Cu_atom_farthest_off_a_site": {"height_A": 0.08, "neighbours_A": {"Cu": [2.23, 2.26, 2.41, 2.41, 2.45, 2.46, 2.53, 2.59], "Zr": [2.61]}, "next_atom_beyond_those_A": 2.95, "Voronoi_volume_A3": 11.3, "from_the_nearest_Cu_site_A": 1.71}, "Zr_to_that_A": 2.61, "host_atoms_well_off_their_sites": 1, "over_the_lowest_form_eV": {"r²SCAN": 1.22}}], "lowest_form_over_the_lowest_state_of_Zr_here_eV": {"r²SCAN": 0.52, "PBEsol": 0.52, "RPBE": 0.35}, "main_hops": [{"hop": 1, "between_forms": ["one that isn't listed", "F"], "atoms_that_move_A": [["Cu", 2.07], ["Zr", 1.83], ["Cu", 0.83]], "Zr_at_the_top": {"height_A": 0.93, "neighbours_A": {"Cu": [2.47, 2.55, 2.61, 2.64, 2.67, 2.67, 2.73, 2.74, 2.83, 2.86, 2.97]}, "next_atom_beyond_those_A": 3.19, "Voronoi_volume_A3": 14.6, "Bader_charge_e": 1.55}, "top_over_the_lowest_form_eV": {"r²SCAN": 1.4}}, {"hop": 2, "between_forms": ["D", "E"], "atoms_that_move_A": [["Cu", 2.38], ["Cu", 1.99], ["Cu", 1.86], ["Zr", 1.82]], "Zr_at_the_top": {"height_A": 0.57, "neighbours_A": {"Cu": [2.51, 2.58, 2.71, 2.73, 2.82, 2.82, 2.9, 2.9, 2.9, 3.04, 3.04, 3.12, 3.12]}, "next_atom_beyond_those_A": 3.24, "Voronoi_volume_A3": 16.1, "Bader_charge_e": 1.63}, "top_over_its_two_ends_eV": {"r²SCAN": [0.85, 0.38]}, "top_over_the_lowest_form_eV": {"r²SCAN": 1.44}}, {"hop": 3, "between_forms": ["F", "E"], "atoms_that_move_A": [["Zr", 2.13], ["Cu", 1.97], ["Cu", 0.99]], "Zr_at_the_top": {"height_A": 0.65, "neighbours_A": {"Cu": [2.42, 2.49, 2.61, 2.71, 2.73, 2.77, 2.79, 2.8, 2.98, 3.02, 3.02]}, "next_atom_beyond_those_A": 3.2, "Voronoi_volume_A3": 15.0, "Bader_charge_e": 1.57}, "top_over_its_two_ends_eV": {"r²SCAN": [0.28, 0.45]}, "top_over_the_lowest_form_eV": {"r²SCAN": 1.51}}], "lowest_route_along_[001]": {"hops_in_a_repeat": 13, "repeat_A": {"[001]": 3.58, "[1-20]": 0.0}, "highest_hop": 2, "migration_barrier_eV": {"r²SCAN": 1.44, "PBEsol": 1.47, "RPBE": 1.3}}, "lowest_route_along_[1-20]": {"highest_hop": 3, "migration_barrier_eV": {"r²SCAN": 1.51, "PBEsol": 1.53, "RPBE": 1.34}}}], "result": {"in the perfect crystal": {"carried_in_r²SCAN_by": "Zr in place of Cu, with one Cu vacancy", "activation_energy_eV": {"r²SCAN": 1.56, "PBEsol": 1.67, "RPBE": 1.38}}, "along [001]": {"carried_in_r²SCAN_by": "Zr in place of Cu, with one Cu vacancy", "activation_energy_eV": {"r²SCAN": 1.67, "PBEsol": 1.77, "RPBE": 1.43}}, "along [1-20]": {"carried_in_r²SCAN_by": "Zr in place of Cu, with one Cu vacancy", "activation_energy_eV": {"r²SCAN": 1.93, "PBEsol": 1.98, "RPBE": 1.59}}, "segregation_energy_eV_negative_if_bound": {"r²SCAN": -1.5, "PBEsol": -1.5, "RPBE": -1.14}, "easiest_top_over_the_lowest_state_in_the_perfect_crystal_eV": {"r²SCAN": 0.16, "PBEsol": 0.27, "RPBE": 0.29}, "easiest_direction_less_the_perfect_crystal_eV": {"r²SCAN": 0.11, "PBEsol": 0.1, "RPBE": 0.05}, "agreement": "In r²SCAN and PBEsol the activation energy is higher along the boundary. In RPBE the difference is within 0.05 eV of zero. They span 0.06 eV, or 55% of the largest.", "with_the_segregation_energy_counted": {"about": "That difference plus the segregation energy is the change in the activation energy of the flux of Zr, while it's dilute and in equilibrium with the perfect crystal. A strongly bound one soon fills its sites, and then gains less.", "easiest_direction_less_the_perfect_crystal_eV": {"r²SCAN": -1.39, "PBEsol": -1.4, "RPBE": -1.09}, "agreement": "The methods agree on the sign. In r²SCAN, PBEsol and RPBE that flux has a lower activation energy along the boundary. They span 0.31 eV, or 22% of the largest."}, "log10_rates": {"about": "The common logarithm of (kT/h) exp(−E/kT), per second, with that activation energy as E. The prefactor is assumed, and entropies and correlation are left out, so it may be off by a few powers of ten.", "at_100_C": {"easiest direction": {"r²SCAN": -9.7, "PBEsol": -11.0, "RPBE": -6.4, "spread": 4.6}, "perfect crystal": {"r²SCAN": -8.2, "PBEsol": -9.7, "RPBE": -5.7, "spread": 4.0}}, "at_400_C": {"easiest direction": {"r²SCAN": 0.6, "PBEsol": -0.1, "RPBE": 2.4, "spread": 2.5}, "perfect crystal": {"r²SCAN": 1.5, "PBEsol": 0.6, "RPBE": 2.8, "spread": 2.2}}}}, "structures": {"of": "Zr in place of Cu, with one Cu vacancy, at the boundary, relaxed in r²SCAN", "cell_A": [[10.727, 0.0, 0.0], [3.5757, 7.9954, 0.0], [0.0, 0.0, 24.6857]], "boundary_at_z_A": 12.34, "symbols": "Cu Cu Cu Cu Cu Cu Cu Cu Cu Cu Cu Cu Cu Cu Cu Cu Cu Cu Cu Cu Cu Cu Cu Cu Cu Cu Cu Cu Cu Cu Cu Cu Cu Cu Cu Cu Cu Cu Cu Cu Cu Cu Cu Cu Cu Cu Cu Cu Cu Cu Cu Cu Cu Cu Cu Cu Cu Cu Cu Cu Cu Cu Cu Cu Cu Cu Cu Cu Cu Cu Cu Cu Cu Cu Cu Cu Cu Cu Cu Cu Cu Cu Cu Cu Cu Cu Cu Cu Cu Cu Cu Cu Cu Cu Cu Cu Cu Cu Cu Cu Cu Cu Cu Cu Cu Cu Cu Cu Cu Cu Cu Cu Cu Cu Cu Cu Cu Cu Cu Cu Cu Cu Cu Cu Cu Cu Cu Cu Cu Cu Cu Cu Cu Cu Cu Cu Cu Cu Cu Cu Cu Cu Cu Cu Cu Cu Cu Cu Cu Cu Cu Cu Cu Cu Cu Cu Cu Cu Cu Cu Cu Cu Cu Cu Cu Cu Cu Cu Cu Cu Cu Cu Cu Cu Cu Cu Cu Cu Zr", "lowest_form_A": [[-0.89, 3.9, 0.0], [0.89, 2.36, 1.13], [2.68, 0.77, 1.67], [2.68, 0.77, 23.01], [0.89, 2.36, 23.55], [2.68, 3.9, 0.0], [4.47, 2.36, 1.13], [6.26, 0.77, 1.67], [6.26, 0.77, 23.01], [4.47, 2.36, 23.55], [0.89, 7.9, 0.0], [2.68, 6.36, 1.13], [4.47, 4.77, 1.67], [4.47, 4.77, 23.01], [2.68, 6.36, 23.55], [6.26, 3.9, 0.0], [8.04, 2.36, 1.13], [9.83, 0.77, 1.67], [9.83, 0.77, 23.01], [8.04, 2.36, 23.55], [4.47, 7.9, 0.0], [6.26, 6.36, 1.13], [8.04, 4.77, 1.67], [8.04, 4.77, 23.01], [6.26, 6.36, 23.55], [8.04, 7.9, 0.0], [9.83, 6.36, 1.13], [11.62, 4.77, 1.67], [11.62, 4.77, 23.01], [9.83, 6.36, 23.55], [-0.89, 3.21, 2.57], [0.89, 1.57, 3.41], [0.89, 3.99, 4.18], [-0.88, 2.4, 5.0], [0.89, 0.79, 5.8], [0.9, 3.19, 6.62], [2.64, 1.59, 7.43], [0.89, -0.0, 8.24], [0.89, 2.4, 9.13], [2.58, 0.79, 9.93], [-0.86, 3.22, 10.77], [2.93, -0.16, 12.34], [0.92, -0.81, 13.84], [-0.86, 3.22, 13.92], [2.58, 0.79, 14.76], [0.89, 2.4, 15.56], [0.89, -0.0, 16.45], [2.64, 1.59, 17.25], [0.9, 3.19, 18.07], [0.89, 0.79, 18.88], [-0.88, 2.4, 19.69], [0.89, 3.99, 20.51], [0.89, 1.57, 21.27], [-0.89, 3.21, 22.11], [2.68, 3.21, 2.57], [4.47, 1.57, 3.41], [4.46, 3.98, 4.17], [2.67, 2.39, 4.99], [4.45, 0.8, 5.8], [4.45, 3.19, 6.59], [6.26, 1.6, 7.39], [4.44, 0.01, 8.18], [4.43, 2.4, 8.96], [6.25, 0.79, 9.77], [2.64, 3.22, 10.77], [4.45, 1.61, 11.21], [6.23, 0.06, 12.34], [4.45, 1.61, 13.47], [2.64, 3.22, 13.91], [6.25, 0.79, 14.92], [4.43, 2.4, 15.72], [4.44, 0.01, 16.5], [6.26, 1.6, 17.3], [4.45, 3.19, 18.1], [4.45, 0.8, 18.89], [2.67, 2.39, 19.69], [4.46, 3.98, 20.51], [4.46, 1.57, 21.27], [2.68, 3.21, 22.12], [0.89, 7.21, 2.57], [2.68, 5.57, 3.41], [2.68, 7.99, 4.16], [0.9, 6.4, 4.98], [2.68, 4.78, 5.8], [2.7, 7.2, 6.58], [4.46, 5.58, 7.39], [2.66, 3.99, 8.23], [2.7, 6.43, 8.96], [4.47, 4.76, 9.78], [0.85, 7.19, 10.6], [2.7, 5.62, 11.2], [4.49, 4.07, 12.34], [2.69, 5.62, 13.49], [0.85, 7.19, 14.08], [4.47, 4.76, 14.9], [2.7, 6.43, 15.73], [2.66, 3.99, 16.45], [4.46, 5.58, 17.3], [2.69, 7.2, 18.11], [2.68, 4.78, 18.88], [0.9, 6.4, 19.7], [2.68, 7.99, 20.52], [2.68, 5.57, 21.28], [0.89, 7.21, 22.12], [6.26, 3.2, 2.57], [8.05, 1.58, 3.42], [8.05, 3.99, 4.18], [6.26, 2.39, 4.99], [8.06, 0.8, 5.8], [8.06, 3.19, 6.58], [9.87, 1.59, 7.44], [8.07, 0.01, 8.2], [8.08, 2.4, 8.96], [9.94, 0.78, 9.94], [6.26, 3.18, 10.66], [8.06, 1.6, 11.21], [9.6, -0.15, 12.34], [8.06, 1.61, 13.47], [6.26, 3.18, 14.02], [9.94, 0.78, 14.74], [8.08, 2.4, 15.72], [8.07, 0.01, 16.48], [9.87, 1.59, 17.25], [8.06, 3.19, 18.1], [8.06, 0.8, 18.88], [6.26, 2.39, 19.7], [8.05, 3.99, 20.51], [8.05, 1.57, 21.27], [6.26, 3.2, 22.11], [4.47, 7.2, 2.56], [6.26, 5.56, 3.41], [6.25, 7.99, 4.16], [4.47, 6.39, 4.98], [6.25, 4.78, 5.8], [6.24, 7.19, 6.57], [8.03, 5.59, 7.38], [6.26, 3.98, 8.2], [6.23, 6.42, 8.95], [8.05, 4.75, 9.75], [4.5, 7.19, 10.84], [6.3, 5.56, 11.2], [8.04, 4.05, 12.34], [6.3, 5.56, 13.48], [8.05, 4.75, 14.93], [6.23, 6.42, 15.73], [6.25, 3.98, 16.49], [8.03, 5.59, 17.31], [6.24, 7.19, 18.11], [6.25, 4.78, 18.89], [4.47, 6.39, 19.71], [6.25, 7.99, 20.52], [6.26, 5.56, 21.28], [4.47, 7.2, 22.12], [8.05, 7.21, 2.57], [9.83, 5.57, 3.42], [9.83, 8.0, 4.17], [8.04, 6.4, 4.98], [9.84, 4.8, 5.8], [9.83, 7.21, 6.56], [11.63, 5.6, 7.39], [9.85, 3.98, 8.21], [9.83, 6.42, 8.91], [11.6, 4.79, 9.79], [8.05, 7.2, 10.56], [9.77, 5.66, 11.2], [11.59, 4.36, 12.34], [9.77, 5.65, 13.48], [8.05, 7.2, 14.13], [11.6, 4.79, 14.89], [9.82, 6.42, 15.78], [9.85, 3.98, 16.47], [11.63, 5.6, 17.3], [9.83, 7.21, 18.12], [9.84, 4.8, 18.88], [8.04, 6.39, 19.71], [9.83, 8.0, 20.52], [9.84, 5.57, 21.27], [8.04, 7.21, 22.12], [0.89, 1.63, 12.35]], "top_of_the_easiest_route_A": [[-0.89, 3.9, 0.0], [0.89, 2.36, 1.13], [2.68, 0.77, 1.67], [2.68, 0.77, 23.01], [0.89, 2.36, 23.55], [2.68, 3.9, 0.0], [4.47, 2.36, 1.13], [6.26, 0.77, 1.67], [6.26, 0.77, 23.01], [4.47, 2.36, 23.55], [0.89, 7.9, 0.0], [2.68, 6.36, 1.13], [4.47, 4.77, 1.67], [4.47, 4.77, 23.01], [2.68, 6.36, 23.55], [6.26, 3.9, 0.0], [8.04, 2.36, 1.13], [9.83, 0.77, 1.67], [9.83, 0.77, 23.01], [8.04, 2.36, 23.55], [4.47, 7.9, 0.0], [6.26, 6.36, 1.13], [8.04, 4.77, 1.67], [8.04, 4.77, 23.01], [6.26, 6.36, 23.55], [8.04, 7.9, 0.0], [9.83, 6.36, 1.13], [11.62, 4.77, 1.67], [11.62, 4.77, 23.01], [9.83, 6.36, 23.55], [-0.9, 3.21, 2.56], [0.88, 1.57, 3.4], [0.88, 3.99, 4.15], [-0.92, 2.4, 4.96], [0.86, 0.79, 5.77], [0.86, 3.19, 6.55], [2.64, 1.58, 7.36], [0.85, -0.0, 8.17], [0.84, 2.4, 8.89], [2.57, 0.83, 9.82], [0.58, 1.92, 11.2], [2.68, 0.06, 12.35], [0.93, 1.59, 13.44], [-0.78, 3.14, 14.22], [2.7, 0.74, 14.91], [0.98, 2.36, 15.78], [0.94, -0.05, 16.51], [2.73, 1.56, 17.34], [0.93, 3.17, 18.14], [0.92, 0.77, 18.91], [-0.87, 2.37, 19.72], [0.91, 3.98, 20.54], [0.91, 1.56, 21.28], [-0.89, 3.2, 22.12], [2.68, 3.21, 2.56], [4.46, 1.57, 3.4], [4.45, 3.98, 4.16], [2.66, 2.39, 4.96], [4.44, 0.79, 5.77], [4.44, 3.18, 6.56], [6.23, 1.59, 7.37], [4.4, -0.01, 8.16], [4.42, 2.39, 8.94], [6.18, 0.72, 9.73], [2.64, 3.19, 10.71], [4.46, 1.64, 11.21], [6.2, 0.06, 12.41], [4.47, 1.6, 13.48], [2.7, 3.19, 14.03], [6.28, 0.74, 14.92], [4.5, 2.38, 15.75], [4.49, -0.04, 16.51], [6.28, 1.56, 17.32], [4.5, 3.16, 18.14], [4.5, 0.76, 18.92], [2.7, 2.38, 19.73], [4.49, 3.97, 20.54], [4.48, 1.56, 21.29], [2.69, 3.2, 22.13], [0.89, 7.2, 2.56], [2.67, 5.57, 3.4], [2.66, 7.99, 4.15], [0.88, 6.38, 4.97], [2.66, 4.78, 5.79], [2.66, 7.18, 6.55], [4.44, 5.57, 7.36], [2.63, 3.98, 8.22], [2.69, 6.37, 8.93], [4.45, 4.74, 9.78], [0.96, 7.09, 10.53], [2.69, 5.58, 11.21], [4.49, 4.04, 12.34], [2.74, 5.6, 13.48], [0.94, 7.16, 14.06], [4.52, 4.72, 14.89], [2.74, 6.37, 15.76], [2.73, 3.96, 16.52], [4.51, 5.55, 17.31], [2.72, 7.17, 18.13], [2.72, 4.77, 18.91], [0.92, 6.37, 19.73], [2.7, 7.97, 20.53], [2.7, 5.56, 21.29], [0.9, 7.2, 22.13], [6.25, 3.21, 2.56], [8.03, 1.57, 3.4], [8.03, 3.99, 4.16], [6.24, 2.39, 4.97], [8.02, 0.79, 5.77], [8.01, 3.19, 6.57], [9.78, 1.6, 7.37], [8.02, -0.0, 8.16], [8.03, 2.44, 9.02], [9.8, 0.77, 9.75], [6.28, 3.19, 10.66], [7.91, 1.32, 11.2], [9.84, 0.04, 12.34], [8.12, 1.54, 13.5], [6.33, 3.15, 13.94], [9.91, 0.71, 14.93], [8.07, 2.37, 15.76], [8.08, -0.05, 16.5], [9.87, 1.56, 17.31], [8.06, 3.16, 18.14], [8.07, 0.76, 18.9], [6.28, 2.37, 19.73], [8.06, 3.97, 20.54], [8.06, 1.56, 21.28], [6.26, 3.2, 22.13], [4.46, 7.2, 2.56], [6.24, 5.57, 3.4], [6.24, 7.99, 4.14], [4.44, 6.39, 4.96], [6.23, 4.78, 5.77], [6.21, 7.19, 6.54], [8.0, 5.61, 7.32], [6.23, 3.99, 8.18], [6.18, 6.44, 8.93], [8.01, 4.88, 9.67], [4.44, 7.26, 10.7], [6.24, 5.6, 11.19], [6.32, 5.54, 13.45], [4.53, 7.16, 14.0], [8.1, 4.7, 14.89], [6.3, 6.36, 15.73], [6.29, 3.95, 16.49], [8.06, 5.55, 17.32], [6.28, 7.16, 18.13], [6.28, 4.76, 18.9], [4.49, 6.37, 19.72], [6.27, 7.97, 20.53], [6.27, 5.56, 21.29], [4.48, 7.2, 22.12], [8.04, 7.21, 2.55], [9.82, 5.57, 3.4], [9.82, 7.99, 4.15], [8.02, 6.4, 4.94], [9.81, 4.79, 5.78], [9.81, 7.19, 6.54], [11.6, 5.57, 7.4], [9.79, 3.99, 8.18], [9.81, 6.4, 8.88], [11.48, 4.64, 9.89], [7.92, 7.26, 10.63], [9.78, 5.9, 11.18], [11.62, 4.12, 12.41], [9.88, 5.6, 13.48], [8.06, 7.16, 14.04], [11.67, 4.76, 14.96], [9.85, 6.37, 15.76], [9.87, 3.97, 16.56], [11.66, 5.57, 17.34], [9.85, 7.16, 18.14], [9.85, 4.77, 18.92], [8.06, 6.37, 19.72], [9.85, 7.97, 20.54], [9.84, 5.56, 21.29], [8.05, 7.2, 22.12], [-1.9, 3.61, 11.86]]}, "notes_on_the_results": {"doubts": ["For Zr as an interstitial, or on a site beside an interstitial Cu atom, at the boundary: at its highest point along [001] the two sides have sheared by 0.6 Å, which one defect couldn't do to a wide boundary, so that barrier may depend on the cell's width.", "For Zr as an interstitial, or on a site beside an interstitial Cu atom, at the boundary: its highest hop along [001] moves 4 atoms at once, by 8.1 Å in all, in a cell only 8.8 Å wide, so its barrier may depend on that width."]}, "run_times": ["search for forms and paths on the learned potential PET-MAD, 21 runs (107 to 181 atoms): 2 to 4,413 s each on 8 vCPUs (AMD EPYC, AMD EPYC 9755, Intel Xeon).", "search for forms and paths on the learned potential PET-MAD, 3 runs (179 to 181 atoms): 65 to 4,222 s each on 16 vCPUs (AMD EPYC 9755, Intel Xeon).", "force constants on the learned potential PET-MAD, from which DFT's optimiser starts, 50 runs (179 to 181 atoms): 53 to 271 s each on 8 vCPUs (AMD EPYC, AMD EPYC 9755, Intel Xeon).", "r²SCAN relaxations of forms, paths and saddles in the DFT code, 6 runs (179 to 181 atoms): 344 to 886 s each on 16 vCPUs (AMD EPYC 9755, Intel Xeon 6975P-C).", "r²SCAN single point, with a search for lower electronic states, in the DFT code, 7 runs (107 to 180 atoms): 371 to 1,377 s each on 16 vCPUs (AMD EPYC, AMD EPYC 9755, Intel Xeon, Intel Xeon 6975P-C).", "PBEsol stresses of the perfect crystal, for its lattice, in the DFT code (1 atoms): 4 s on 16 vCPUs (AMD EPYC).", "PBEsol single point, with a search for lower electronic states, in the DFT code, 11 runs (179 to 181 atoms): 30 to 45 s each on one H100.", "RPBE stresses of the perfect crystal, for its lattice, in the DFT code (1 atoms): 5 s on 16 vCPUs (AMD EPYC).", "RPBE single point, with a search for lower electronic states, in the DFT code, 11 runs (179 to 181 atoms): 31 to 36 s each on one H100.", "r²SCAN relaxations of forms, paths and saddles in the DFT code, 47 runs (179 to 181 atoms): 10 to 118 s each on one H100.", "r²SCAN single point, with a search for lower electronic states, in the DFT code, 20 runs (108 to 181 atoms): 33 to 80 s each on one H100.", "PBEsol single point, with a search for lower electronic states, in the DFT code (180 atoms): 609 s on 16 vCPUs (AMD EPYC).", "RPBE single point, with a search for lower electronic states, in the DFT code (180 atoms): 500 s on 16 vCPUs (AMD EPYC).", "r²SCAN relaxations of forms, paths and saddles in the DFT code, 5 runs (107 to 108 atoms): 172 to 325 s each on 8 vCPUs (AMD EPYC 9755, Intel Xeon 6975P-C).", "PBEsol single point, with a search for lower electronic states, in the DFT code, 4 runs (107 to 108 atoms): 311 to 636 s each on 8 vCPUs (AMD EPYC, AMD EPYC 9755).", "RPBE single point, with a search for lower electronic states, in the DFT code, 4 runs (107 to 108 atoms): 339 to 738 s each on 8 vCPUs (AMD EPYC, AMD EPYC 9755)."]}